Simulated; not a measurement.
{"film": "amorphous In–Ga–Zn oxide (In:Ga:Zn = 4:2:3)", "defect": "an added N₂ molecule", "series": "N₂ molecules in amorphous In–Ga–Zn oxide (In:Ga:Zn = 4:2:3), from site to site", "method": "Plane-wave PAW DFT in our DFT code, at the one k-point (¼, ¼, ¼) and at the film's own fixed lattice. r²SCAN found the structures, with the middle of a smooth cutoff at 330 eV in the searches and then at 540 eV. HSE06, DD-PBE0 and HISS are single points at those structures, at 510 eV. DD-PBE0 has 1/ε∞ = 0.267 of exact exchange, by the film's calculated ε∞, and HISS is a double range-separated hybrid. An even number of electrons was relaxed without spin, and then tested for a lower magnetic state in r²SCAN, but not in the hybrids. \"HSE06, relaxed\" is no single point, but has each structure converged again in HSE06. At each charge DFT relaxed starting structures about the site. Where a first round of those gave a form of the wanted sort, with an even number of electrons, a learned potential proposed more. The lowest form of that sort was taken, which needn't be the lowest in the cell. Where hops were searched, it then settled, step by step, into any lower minimum that it reaches with its charge kept, either over less than 0.2 eV or, if that minimum is no hop away, by a way no higher than its lowest hop. The film wasn't annealed about it. Only whole, neutral N₂ was searched. The first starts lay within about 3.5 Å of the chosen O, and were followed wherever they relaxed to. No dispersion correction was added, which would lower a molecule's energy in the film. Its turning and rattling are treated as harmonic vibrations, which is crude in a wide void. A formation energy counts from the free molecule at rest. The edges are from a 2×2×2 mesh through Γ. Electrons that spread over more than a quarter of the atoms are the band's, and give no value. Atoms' charges and spins, lengths and harmonic wavenumbers are r²SCAN's, the last with all but the defect's own atoms held. A free energy adds the ideal gases, those atoms' modes and an O₂'s spin states, less the chosen O's three modes for each O of the film that those atoms include or replace, and no other change in the film's vibrations or edges. To see whether the glass itself had relaxed, each of r²SCAN's forms was undone and relaxed, which can miss a gain. A form one hop away wasn't, and may include one. It's the end of a hop that was recorded, and others may end lower. In, Ga and Zn count as bonded to O, F or N within 2.65, 2.35 and 2.5 Å, and to Cl within 0.35 more. Two anions are bonded within 2.1 Å, or 2.3 with Cl. A metal's count of O leaves out an added O₂. Its bond to O is broken or made if it passes that length by 0.15 Å on both sides. Coordinates are in Å from the middle of the defect's anions, or from the O that has most of a lone hole, as are a form's distances to the chosen site and to other forms. The film's change leaves out any atom that is added or taken out, with its bonds.", "film's_making": "The film is modelled by 6 cubic, periodic and stoichiometric cells of 168 atoms, with no surface and no hydrogen of their own. A learned potential cooled each from a melt, at 10 K/ps from 1,900 to 700 K, at no pressure. 2 more of this film's cells were dropped for beginning to crystallise. r²SCAN relaxed the cells to zero pressure, though a cube keeps a shear stress of about 1 GPa, and aged them: it put a vacancy (neutral, and +2) or a proton at each O, or a hydride beside each metal atom, relaxed, undid that and relaxed again, and kept any form that was over 0.04 eV lower with no O–O or metal–metal bond. A wider search can still find lower ones. A sputtered or ALD film isn't made so, and its structure may differ.", "known_errors": "At 30 sites of ten such defects in three compositions, r²SCAN's search was repeated with up to twice the starts and other random shakes. Of their 55 forms, 51 kept their energy within 0.05 eV. The other four differed by 0.3 to 0.5 eV (20 to 35% of r²SCAN's mean gap), two each way, so a search can miss a lower form. In cells four times as large, relaxed again in r²SCAN at the lower cutoff and with no new search, 55 formation energies moved by 0.13 eV, and 39 levels by 0.12 (root mean squares; both about 9% of that gap). Those of charged added O, of two holes and of two trapped electrons moved by up to 0.5. At the same structures, 16 r²SCAN levels differed in VASP by 0.04 eV, and 47 formation energies by 0.08 (root mean squares; 3 and 6% of that gap).", "lab_check": "No energy or level of this defect in an amorphous film was compared with a measurement, so those and their trends with composition are unchecked.", "cell": {"atoms": "In32 Ga16 Zn24 O96", "side_Å": 12.96, "film's_density_g/cm³": 6.04}, "site": "cell 4, site 94, an O that was chosen beside its cell's widest void", "cell's_gap_eV": {"r²SCAN": 1.03, "HSE06": 2.09, "DD-PBE0": 2.94, "HISS": 3.02, "HSE06, relaxed": 2.14}, "charges": [{"charge": "0", "starting_structures": "27, of which 1 went to another place or bonding", "it_is": "an N₂ molecule", "bonds": ["N–N at 1.098 Å"], "its_anions": [{"atom": "N", "its_metals_(and_how_many_O_each_has)": "none", "Bader_charge_e": -0.1}, {"atom": "N", "its_metals_(and_how_many_O_each_has)": "none", "Bader_charge_e": 0.0}], "from_the_chosen_site_Å": 2.04, "film's_change": {"furthest_move": "O by 0.68 Å", "move_over_0.5_Å": "1 O"}, "atoms_within_3.5_Å_xyz": "N -0.14 -0.35 0.40; N 0.14 0.35 -0.40; O 0.86 -1.31 -2.19; In -0.88 1.08 2.53; O -0.08 2.63 1.33; Ga -0.99 -1.05 -2.58; O 1.36 0.66 2.55; O -1.56 2.23 -1.26; O 2.53 -1.44 0.71; O -2.60 0.68 1.36; In 1.43 -2.64 -0.69; O 2.55 1.96 -0.05; Ga 2.00 -1.07 2.54; In -3.20 1.03 -0.61; O -2.65 -0.28 -2.15; O -2.51 -2.22 0.81; Ga 1.87 2.31 1.76", "its_own_atoms'_wavenumbers_cm⁻¹": [2346, 264, 226, 186, 161, 84], "formation_energy_eV": {"r²SCAN": 0.87, "HSE06": 1.27, "DD-PBE0": 1.26, "HISS": 1.21, "HSE06, relaxed": 1.27}, "to_add_for_a_free_energy_eV": {"against": "1 bar of N₂", "100 °C": 0.59}}], "note_on_the_runs": "A run of rough relaxations has up to four, with the time of all and the steps of the longest.", "run_times": ["rough r²SCAN relaxations of a search, in our DFT code, 8 runs (168 to 170 atoms): 113 to 2,175 s each on 4 vCPUs (AMD EPYC, Intel Xeon).", "relaxations with a learned potential, and not DFT (170 atoms): 10 s on one shared H100.", "r²SCAN relaxation and single point, in our DFT code (170 atoms): 331 s on 8 vCPUs (Intel Xeon).", "single points in HSE06, DD-PBE0, HISS, with the search for lower states, in our DFT code (170 atoms): 63 s on one H100.", "HSE06 relaxation and single point, in our DFT code (170 atoms): 28 s on one H100.", "r²SCAN force constants by finite differences, in our DFT code, 2 runs (168 to 170 atoms): 176 to 774 s each on 8 vCPUs (AMD EPYC, Intel Xeon).", "the molecule N₂ in each method, with its modes, in our DFT code (2 atoms): 489 s on 8 vCPUs (Intel Xeon).", "rough r²SCAN relaxations of a search, in our DFT code (168 atoms): 78 s on 8 vCPUs (AMD EPYC).", "r²SCAN relaxation and single point, in our DFT code (168 atoms): 13 s on one H200.", "single points in HSE06, DD-PBE0, HISS, with the search for lower states, in our DFT code (168 atoms): 37 s on one H200.", "HSE06 relaxation and single point, in our DFT code (168 atoms): 28 s on one H200.", "single points in r²SCAN, HSE06, DD-PBE0, HISS, with the search for lower states, in our DFT code (168 atoms): 120 s on one H200.", "single points in HSE06, with the search for lower states, in our DFT code (168 atoms): 39 s on one H200."]}